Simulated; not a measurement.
{"solid": "Pd5B2", "about": "A crystal that was calculated as a possible film or rival in conductors' atomic layer deposition. It may be unstable, or no solid at these temperatures. It was relaxed from a database's structure, with no shaking. No other forms were searched, so this needn't be the lowest or the usual one.", "method": "Plane-wave PAW DFT, with no Hubbard U or spin–orbit coupling. rev-vdW-DF2 made the structures, and the other functionals are single points on those. Each energy had a search for lower electronic states, and is extrapolated to no smearing. optB88-vdW is close kin to rev-vdW-DF2, so their agreement shows little, and RPBE has no dispersion, which leaves layered and molecular crystals strained or unbound. Every functional's thermal terms come from rev-vdW-DF2's harmonic phonons (by phonopy), at a fixed volume, with no electronic, magnetic or configurational entropy. Melting, sublimation and other changes of phase are ignored.", "lab_check": "This sort of solid hasn't been checked against measurements here.", "formation_in_eV_an_atom": {"from": "solid Pd and α-boron", "static_energy": {"rev-vdW-DF2": -0.256, "r²SCAN+rVV10": -0.267, "optB88-vdW": -0.223, "RPBE": -0.257}, "agreement_on_that": "The methods agree on the sign, and range over 0.04 eV an atom, or 18% of their mean.", "enthalpy_at_298_K": {"rev-vdW-DF2": -0.268, "r²SCAN+rVV10": -0.279, "optB88-vdW": -0.234, "RPBE": -0.268}, "free_energy_at_200_°C": {"rev-vdW-DF2": -0.282, "r²SCAN+rVV10": -0.293, "optB88-vdW": -0.248, "RPBE": -0.282}, "free_energy_at_300_°C": {"rev-vdW-DF2": -0.285, "r²SCAN+rVV10": -0.296, "optB88-vdW": -0.252, "RPBE": -0.286}, "free_energy_at_400_°C": {"rev-vdW-DF2": -0.289, "r²SCAN+rVV10": -0.3, "optB88-vdW": -0.256, "RPBE": -0.29}}, "in_rev-vdW-DF2": {"space_group": "C2/c (15)", "volume_in_Å³_an_atom": 12.47, "shortest_distances_in_Å": {"B–Pd": 2.13, "Pd–Pd": 2.714}, "structure": {"cell": {"a_Å": 6.901, "b_Å": 6.901, "c_Å": 5.493, "alpha": 96.652, "beta": 96.652, "gamma": 42.279}, "fractional_positions": "B 0.1833 0.5879 0.9218; B 0.4121 0.8167 0.5782; B 0.8167 0.4121 0.0782; B 0.5879 0.1833 0.4218; Pd 0.1888 0.0032 0.9200; Pd 0.9968 0.8112 0.5800; Pd 0.2159 0.3592 0.1865; Pd 0.6408 0.7841 0.3134; Pd 0.7841 0.6408 0.8135; Pd 0.3592 0.2159 0.6865; Pd 0.0032 0.1888 0.4200; Pd 0.8112 0.9968 0.0800; Pd 0.5710 0.4290 0.7500; Pd 0.4290 0.5710 0.2500"}, "phonons": {"atoms_in_the_supercell": 56, "highest_in_cm⁻¹_with_no_LO–TO_splitting": 532, "zero_point_energy_in_eV_an_atom": 0.04, "entropy_at_298_K_in_J/K_a_mole_of_formula_units": 210.5}}, "doubts": ["All four functionals make solid Pd a weak ferromagnet, which the real metal isn't. The energies of formation count from that state."], "run_times": ["rev-vdW-DF2 relaxation of a crystal (14 atoms): 21 s on 16 vCPUs (AMD EPYC).", "rev-vdW-DF2 single point, with a search for lower electronic states (14 atoms): 158 s on 16 vCPUs (Intel Xeon).", "r²SCAN+rVV10 single point, with a search for lower electronic states (14 atoms): 80 s on 16 vCPUs (AMD EPYC).", "optB88-vdW single point, with a search for lower electronic states (14 atoms): 39 s on 16 vCPUs (AMD EPYC).", "RPBE single point, with a search for lower electronic states (14 atoms): 45 s on 16 vCPUs (Intel Xeon).", "rev-vdW-DF2 forces for phonopy's finite displacements, in the DFT code (56 atoms): 791 s on 16 vCPUs (AMD EPYC)."]}